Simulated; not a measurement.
{"material": "Pnnm CuSe₂(101) on Pnnm PtO₂(110)", "family": "metals on semiconductors and insulators", "design": {"substrate": "PtO2", "film": "CuSe2", "fit": 1}, "method": "One abrupt interface between two stoichiometric slabs in vacuum, at 0 K, with the film strained to the substrate. Indices are on the axes of each space group's standard setting. Each crystal was relaxed beforehand in r²SCAN+rVV10 in VASP. The learned potential PET-MAD ranked its faces and endings, and with D3 chose the arrangement, and but for magnetic metals and some other magnets set the film's thinning and inner displacements and each slab's far face, which DFT holds as they are. r²SCAN+rVV10 in our DFT code (PAW, 480 eV, dipole correction) relaxed up to 6 Å on each side of the interface, and the same atoms of each slab alone, for up to three pairs of endings. The values are those of the pair with the highest work of separation less the cost of its two cuts, which is the potential's less what the bare slabs gain in DFT. Band edges are those of the unstrained bulk crystals in HSE06, plus any spin–orbit shift from r²SCAN in VASP, lined up by the atoms' potentials in each slab's middle, and followed to the interface along any field there.", "check_against_measurements": {"summary": "The barriers were compared with published measurements on 249 pairs, whatever face was measured and with a pair's two barriers related by its measured gap, and were 0.45 eV off for electrons and 0.53 for holes (root mean square), with the largest misses on wide gaps. Their differences between two substrates under one metal beat predicting none, though for electrons only narrowly without the gaps of over 5 eV, but those between two metals on one substrate didn't: they were 0.44 eV off against 0.38, though 70% of those measured at 0.2 eV or more had the right sign. The works were compared with those of 62 pairs, mostly from liquid drops on ceramics or glass and then raised by 28% (the median by which the solid metals' calculated surface energies exceed their liquids' measured surface tensions), and were 0.76 J/m² too high on average, most of all on nitrides, SiC and diamond, and their differences were worse than predicting none (1.04 against 0.54 J/m²). The dipole is unchecked. Where two metals' barriers were calculated to differ by 0.65 eV or more, the measured difference was typically a third of that, so a ranking of metals is the calculation's, and may not hold in real contacts. The 25 electron barriers that were calculated at 0.6 eV or less, with 1.5 eV or more for holes, were 0.5 eV too low on average. About a fifth of the library was added after this comparison: most of its magnets, ordered alloys and semimetals, every crystal of over 24 atoms, and those with Pr, Nd or a noble gas. Eleven electron barriers with those metals, seven of them Cr's, were then 0.77 eV off, or 0.43 without Cr on BN, which was 2.2 eV too low. Three more were stopped unfinished.", "properties": {"electron barrier": {"bar": "missed, with an error in a change of substrate of 0.63 eV, against a bar of 0.40 and 1.31 for predicting no change", "least_change_taken_as_resolved": "0.65 eV"}, "hole barrier": {"bar": "missed, with an error in a change of substrate of 0.80 eV, against a bar of 0.40 and 1.71 for predicting no change", "least_change_taken_as_resolved": "0.8 eV"}}, "failed": {"a barrier's change between two metals on one substrate": "an error of 0.44 eV, against a bar of 0.40 and 0.38 for predicting no change", "work of separation": "an error in a change of 1.04 J/m², against a bar of 0.45 and 0.54 for predicting no change"}}, "known_limit": "Against measurements of liquid metals on crystals with a gap, this method's works of separation did worse than predicting no change. They are those of ideal, clean faces, and can be many times the measured ones, above all on diamond, SiC and nitrides.", "warnings": ["Nothing tests how far the two crystals would react in time, or whether this interface could be grown. Other faces, endings or oxygen contents can give very different values."], "caution": "Some of these results are doubtful; see the notes after them.", "substrate": {"formula": "PtO2", "space_group": "Pnnm", "lattice_lengths_A": [4.501, 4.525, 3.154], "face": "(110)", "cells_in_the_ending": 1, "outer_planes_before_relaxing": "O, O at 0.9 Å, Pt₂ at 1.2 Å, O at 1.5 Å", "on_the_relaxed_bare_face": "each element's outermost atom lies at a depth of 0.0 Å for O and 1.2 Å for Pt", "hse06_gap_eV": 2.11, "r2scan_rvv10_gap_without_spin_orbit_coupling_eV": 0.87, "spin_orbit_coupling_included": true, "bare_ionisation_energy_eV": 8.44, "bare_electron_affinity_eV": 6.33}, "film": {"formula": "CuSe2", "space_group": "Pnnm", "lattice_lengths_A": [5.006, 6.195, 3.737], "face": "(101)", "cells_in_the_ending": 1, "outer_planes_before_relaxing": "Se₂, Cu₂ at 0.6 Å, Se₂ at 1.1 Å, Se₂ at 3.0 Å", "on_the_relaxed_bare_face": "each element's outermost atom lies at a depth of 0.0 Å for Se and 0.7 Å for Cu", "note": "The lattice lengths are the unstrained crystal's, and the bare levels the strained film's.", "bare_work_function_eV": 5.29}, "fit": "1 cell of CuSe₂(101) on 2 of PtO₂(110), with [010] along [001], in 40.3 Å² and 108 atoms; the film is strained by +2.2% and +1.8% in the plane and −2.3% along its normal", "values": {"electron_barrier_eV": 0.93, "hole_barrier_eV": 1.18, "work_of_separation_J_per_m2": 1.42, "shortest_distance_across_A": 1.85, "interface_dipole_eV": -1.98}, "standard_errors": {}, "definitions": {"electron_barrier_eV": "The substrate's conduction edge less the Fermi level.", "hole_barrier_eV": "The Fermi level less the substrate's valence edge.", "work_of_separation_J_per_m2": "The energy to part the interface into two relaxed slabs, with the film still strained.", "shortest_distance_across_A": "The shortest distance between an atom of the substrate and one of the film.", "interface_dipole_eV": "How far joining raises the film's levels against the substrate's, from where a common vacuum level puts them."}, "search": ["the learned potential PET-MAD, with D3's dispersion, relaxed 32 placings, and has a work of separation of 1.36 J/m² for this one", "PtO₂ ends, before relaxing and in one cell of its face, in O, O at 0.9 Å, Pt₂ at 1.2 Å, O at 1.5 Å", "CuSe₂ ends, before relaxing and in one cell of its face, in Se₂, Cu₂ at 0.6 Å, Se₂ at 1.1 Å, Se₂ at 3.0 Å"], "other_endings": [], "bonding": "shortest distance across 1.85 Å (Se–O, the film's atom first); contacts within 1.17 times their covalent radii and 0.7 Å of both atoms' shortest: Se–O 2.5 per nm² at 1.85 Å, Cu–O 2.5 per nm² at 1.95 Å, Se–Pt 2.5 per nm² at 2.48 Å, Cu–Pt 2.5 per nm² at 2.64 Å", "structure": {"cell_A": [[6.309, 0.0, 0.0], [0.0, 6.383, 0.0], [0.0, 0.0, 46.08]], "symbols": "O O Pt Pt O O O O Pt Pt O O O O Pt Pt O O O O Pt Pt O O O O Pt Pt O O O O Pt Pt O O O O Pt Pt O O O O Pt Pt O O O O Pt Pt O O O O Pt Pt O O O O Pt Pt O O O O Pt Pt O O O O Pt Pt O O O O Pt Pt O O Se Se Cu Cu Se Se Se Se Cu Cu Se Se Se Se Cu Cu Se Se Se Se Cu Cu Se Se", "substrate_atoms": 84, "positions_from_the_learned_potential_A": [[6.31, 3.17, 6.63], [1.58, 5.24, 7.55], [6.31, 0.07, 7.83], [1.57, 3.27, 7.83], [1.57, 1.29, 7.84], [6.31, 3.43, 9.09], [0.0, 6.04, 9.82], [1.58, 1.91, 10.72], [6.31, 3.13, 11.04], [1.58, 6.32, 11.04], [1.58, 4.34, 11.35], [0.0, 0.24, 12.25], [0.0, 2.8, 13.02], [1.58, 5.1, 13.91], [0.0, 6.32, 14.23], [1.58, 3.12, 14.23], [1.58, 1.15, 14.55], [0.0, 3.45, 15.44], [0.0, 6.01, 16.21], [1.58, 1.93, 17.11], [0.0, 3.14, 17.42], [1.58, 6.33, 17.42], [1.58, 4.35, 17.74], [0.0, 0.28, 18.64], [0.0, 2.83, 19.4], [1.58, 5.14, 20.3], [0.0, 6.35, 20.62], [1.58, 3.16, 20.62], [1.58, 1.18, 20.93], [0.0, 3.48, 21.83], [0.0, 6.04, 22.6], [1.58, 1.93, 23.52], [6.3, 3.15, 23.8], [1.57, 6.34, 23.81], [1.58, 4.36, 24.11], [6.3, 0.2, 25.01], [6.28, 2.82, 25.76], [1.52, 5.04, 26.75], [6.24, 6.25, 27.13], [1.58, 3.07, 26.95], [1.52, 1.12, 27.35], [0.05, 3.28, 28.22], [3.15, 3.17, 6.63], [4.73, 5.24, 7.55], [3.15, 0.07, 7.83], [4.73, 3.27, 7.83], [4.73, 1.29, 7.84], [3.15, 3.43, 9.09], [3.15, 6.04, 9.82], [4.73, 1.91, 10.72], [3.15, 3.13, 11.04], [4.73, 6.32, 11.04], [4.73, 4.34, 11.35], [3.15, 0.24, 12.25], [3.15, 2.8, 13.02], [4.73, 5.1, 13.91], [3.15, 6.32, 14.23], [4.73, 3.12, 14.23], [4.73, 1.15, 14.55], [3.15, 3.45, 15.44], [3.15, 6.01, 16.21], [4.73, 1.93, 17.11], [3.15, 3.14, 17.42], [4.73, 6.33, 17.42], [4.73, 4.35, 17.74], [3.15, 0.28, 18.64], [3.15, 2.83, 19.4], [4.73, 5.14, 20.3], [3.15, 6.35, 20.62], [4.73, 3.16, 20.62], [4.73, 1.18, 20.93], [3.15, 3.48, 21.83], [3.15, 6.04, 22.6], [4.73, 1.93, 23.51], [3.16, 3.15, 23.8], [4.73, 6.34, 23.81], [4.73, 4.37, 24.12], [3.16, 0.21, 25.04], [3.15, 2.8, 25.76], [4.68, 5.03, 26.87], [3.08, 6.24, 27.09], [4.7, 3.04, 27.01], [4.68, 1.08, 27.46], [3.12, 3.18, 28.24], [5.44, 3.79, 39.45], [3.8, 0.6, 39.44], [3.18, 2.93, 38.7], [6.06, 6.11, 38.7], [0.63, 2.22, 38.49], [2.3, 5.42, 38.49], [5.44, 6.02, 36.37], [3.8, 2.83, 36.37], [2.98, 5.25, 36.01], [6.26, 2.05, 36.01], [0.62, 4.48, 35.4], [2.32, 1.29, 35.4], [5.49, 1.9, 33.58], [3.76, 5.11, 33.61], [3.05, 1.13, 33.01], [6.2, 4.36, 33.06], [0.65, 0.49, 32.41], [2.34, 3.61, 32.49], [5.46, 4.24, 30.75], [3.81, 0.96, 30.66], [3.11, 3.42, 30.18], [6.3, 6.37, 29.79], [0.44, 2.45, 29.86], [2.51, 5.83, 29.46]], "relaxed_positions_A": [[6.31, 3.17, 6.63], [1.58, 5.24, 7.55], [6.31, 0.07, 7.83], [1.57, 3.27, 7.83], [1.57, 1.29, 7.84], [6.31, 3.43, 9.09], [0.0, 6.04, 9.82], [1.58, 1.91, 10.72], [6.31, 3.13, 11.04], [1.58, 6.32, 11.04], [1.58, 4.34, 11.35], [0.0, 0.24, 12.25], [0.0, 2.8, 13.02], [1.58, 5.1, 13.91], [0.0, 6.32, 14.23], [1.58, 3.12, 14.23], [1.58, 1.15, 14.55], [0.0, 3.45, 15.44], [0.0, 6.01, 16.21], [1.58, 1.93, 17.11], [0.0, 3.14, 17.42], [1.58, 6.33, 17.42], [1.58, 4.35, 17.74], [0.0, 0.28, 18.64], [0.0, 2.83, 19.4], [1.58, 5.14, 20.3], [0.0, 6.35, 20.62], [1.58, 3.16, 20.62], [1.58, 1.18, 20.93], [0.0, 3.48, 21.83], [0.0, 6.04, 22.6], [1.58, 1.94, 23.5], [6.3, 3.15, 23.8], [1.57, 6.34, 23.81], [1.57, 4.36, 24.11], [6.3, 0.23, 24.99], [6.28, 2.82, 25.76], [1.52, 5.11, 26.69], [6.24, 6.3, 27.14], [1.58, 3.13, 26.93], [1.52, 1.17, 27.36], [0.05, 3.36, 28.2], [3.15, 3.17, 6.63], [4.73, 5.24, 7.55], [3.15, 0.07, 7.83], [4.73, 3.27, 7.83], [4.73, 1.29, 7.84], [3.15, 3.43, 9.09], [3.15, 6.04, 9.82], [4.73, 1.91, 10.72], [3.15, 3.13, 11.04], [4.73, 6.32, 11.04], [4.73, 4.34, 11.35], [3.15, 0.24, 12.25], [3.15, 2.8, 13.02], [4.73, 5.1, 13.91], [3.15, 6.32, 14.23], [4.73, 3.12, 14.23], [4.73, 1.15, 14.55], [3.15, 3.45, 15.44], [3.15, 6.01, 16.21], [4.73, 1.93, 17.11], [3.15, 3.14, 17.42], [4.73, 6.33, 17.42], [4.73, 4.35, 17.74], [3.15, 0.28, 18.64], [3.15, 2.83, 19.4], [4.73, 5.14, 20.3], [3.15, 6.35, 20.62], [4.73, 3.16, 20.62], [4.73, 1.18, 20.93], [3.15, 3.48, 21.83], [3.15, 6.04, 22.6], [4.73, 1.94, 23.49], [3.16, 3.16, 23.79], [4.73, 6.35, 23.8], [4.73, 4.37, 24.12], [3.16, 0.24, 25.04], [3.16, 2.82, 25.76], [4.68, 5.09, 26.77], [3.08, 6.29, 27.09], [4.69, 3.1, 27.0], [4.67, 1.14, 27.48], [3.12, 3.28, 28.21], [5.48, 3.75, 39.46], [3.84, 0.57, 39.45], [3.21, 2.9, 38.71], [6.09, 6.08, 38.71], [0.67, 2.19, 38.5], [2.34, 5.38, 38.5], [5.47, 5.99, 36.38], [3.84, 2.8, 36.38], [3.02, 5.21, 36.02], [6.3, 2.02, 36.02], [0.65, 4.45, 35.42], [2.35, 1.26, 35.42], [5.53, 1.89, 33.57], [3.78, 5.11, 33.6], [3.06, 1.11, 33.0], [6.27, 4.34, 33.06], [0.67, 0.46, 32.4], [2.38, 3.57, 32.51], [5.47, 4.26, 30.76], [3.86, 0.97, 30.63], [3.08, 3.38, 30.16], [6.32, 6.4, 29.77], [0.46, 2.52, 29.8], [2.52, 5.83, 29.46]], "largest_force_eV_per_A": 0.012}, "notes_on_the_results": {"warnings": ["Alone, the slab of PtO₂ has states deep in its gap, as a face that isn't fully reconstructed does. Its bare levels, the dipole and the work may therefore be far from a real surface's, and so may the line-up where the crystals hardly bond."]}, "run_times": ["structure search with the learned potential PET-MAD and D3 (108 atoms): 383 s on 16 vCPUs (AMD EPYC).", "r²SCAN+rVV10 potentials and edges of a bulk crystal in our DFT code (6 atoms): 5 s on 16 vCPUs (AMD EPYC).", "HSE06 band edges of a bulk crystal in our DFT code (6 atoms): 6 s on 16 vCPUs (AMD EPYC).", "r²SCAN+rVV10 relaxation of a slab in our DFT code, 3 runs (24 to 108 atoms): 80 to 401 s each on 16 vCPUs (AMD EPYC, Intel Xeon).", "r²SCAN+rVV10 single point of a slab in our DFT code, 3 runs (24 to 108 atoms): 46 to 330 s each on 16 vCPUs (AMD EPYC)."]}